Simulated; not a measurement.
{"material": "amorphous Ge₂₉Ga₈As₇S₃₁.₉Te₂₄.₁", "family": "chalcogenide glasses", "design": {"Ge": 29, "As": 7, "Sb": 0, "Si": 0, "Ga": 8, "chalcogens": {"S": 57, "Te": 43}}, "nominal_atomic_percent": {"Ge": 29, "Ga": 8, "As": 7, "S": 31.92, "Te": 24.08}, "method": "One small cell of this glass, which a learned potential quenched from the melt. r²SCAN-D3 in the DFT code relaxed the atoms without spin, in a cell whose volume the potential had set, and HSE06 was run on the result. A gap lies between a cell's highest filled and lowest empty levels at Γ. The gap without tail states leaves about four orbitals per hundred atoms out of each band. The formation energy is from the elements' crystals, with no correction. The quench is many orders of magnitude faster than any real melt's, and the glass has no hydrogen or pores, so a deposited film may be denser or lighter. This composition may crystallise or unmix when it is really melted. In tests r²SCAN-D3 lowered the potential's resting cells by 20 to 75 meV/atom, so the potential's structures are approximate.", "check_against_measurements": "None of these values has been checked against measurements.", "atoms_in_the_cell": {"As": 6, "Ga": 6, "Ge": 23, "S": 26, "Te": 19}, "shows_crystalline_order": false, "formation_energy_ev_per_atom": -0.183, "r2scan_gap_ev": 0.465, "r2scan_gap_without_tail_states_ev": 1.308, "hse06_gap_ev": 0.773, "hse06_gap_without_tail_states_ev": 1.719, "relaxation": {"converged": true, "steps": 20, "energy_change_ev": -1.99, "largest_force_left_ev_per_angstrom": 0.036}, "structure_from_the_learned_potential": {"cubic_cell_side_angstrom": 13.136, "positions_angstrom": {"As": [[4.34, 3.818, 5.367], [4.17, 1.99, 8.452], [9.335, 6.023, 9.059], [0.229, 4.375, 9.69], [5.95, 2.569, 6.807], [9.652, 8.798, 3.77]], "Ga": [[4.539, 10.493, 12.248], [1.208, 5.341, 6.371], [3.074, 8.152, 1.318], [8.054, 2.597, 10.168], [10.195, 10.544, 6.773], [1.222, 12.803, 4.14]], "Ge": [[4.224, 1.886, 3.814], [9.76, 6.108, 11.494], [12.974, 12.445, 11.735], [0.487, 10.576, 1.524], [7.723, 10.225, 4.436], [7.36, 1.123, 3.497], [11.063, 4.295, 8.655], [12.23, 10.433, 8.942], [11.914, 2.967, 2.872], [12.286, 2.566, 0.399], [5.2, 8.588, 9.204], [5.624, 7.485, 5.781], [5.53, 0.218, 9.552], [2.395, 11.126, 9.314], [1.538, 5.525, 2.851], [11.276, 5.728, 5.198], [10.771, 3.917, 12.102], [0.057, 0.828, 7.306], [3.079, 4.202, 1.25], [3.606, 6.446, 9.362], [10.533, 12.247, 1.926], [13.019, 6.505, 12.709], [8.642, 3.712, 0.243]], "S": [[2.386, 1.161, 2.841], [1.327, 4.043, 4.548], [1.397, 10.616, 3.519], [7.647, 0.645, 9.049], [4.467, 9.907, 1.281], [1.042, 9.913, 7.982], [12.359, 10.382, 11.162], [10.656, 8.994, 8.384], [10.42, 2.585, 10.152], [1.292, 3.651, 7.88], [1.211, 12.344, 0.374], [11.327, 12.259, 7.98], [11.108, 7.711, 12.184], [11.249, 9.99, 4.838], [8.064, 11.214, 6.4], [12.66, 6.802, 6.545], [11.404, 10.264, 1.41], [5.676, 9.263, 4.388], [7.591, 4.573, 9.085], [0.969, 8.612, 0.511], [1.869, 13.008, 6.313], [2.696, 7.339, 3.454], [2.681, 9.81, 11.07], [5.693, 1.989, 2.144], [6.756, 7.822, 7.691], [7.273, 2.346, 12.306]], "Te": [[11.736, 0.337, 3.975], [6.146, 5.36, 4.307], [4.292, 3.881, 10.249], [3.157, 7.071, 6.752], [7.674, 6.106, 13.04], [5.458, 0.272, 5.505], [12.03, 6.008, 2.61], [10.726, 0.404, 12.725], [4.75, 11.191, 8.133], [5.013, 13.055, 12.072], [10.664, 3.382, 6.253], [3.952, 6.211, 12.91], [7.846, 11.823, 2.237], [9.055, 6.988, 5.533], [1.55, 2.98, 12.59], [6.626, 9.231, 11.28], [9.197, 3.286, 2.787], [0.957, 6.904, 9.991], [1.37, 0.415, 9.859]]}}, "structure_relaxed_by_dft": {"cubic_cell_side_angstrom": 13.136, "positions_angstrom": {"As": [[4.237, 3.482, 5.557], [4.068, 1.627, 8.521], [9.371, 5.959, 8.99], [0.416, 4.317, 9.608], [5.791, 1.939, 6.746], [9.583, 8.747, 3.816]], "Ga": [[4.611, 10.492, 12.259], [1.361, 5.32, 6.167], [3.349, 8.193, 1.357], [8.197, 2.505, 10.183], [10.137, 10.605, 6.725], [1.136, 12.908, 4.054]], "Ge": [[4.18, 1.749, 3.763], [9.899, 6.147, 11.411], [12.976, 12.422, 11.726], [0.41, 10.557, 1.541], [7.655, 10.07, 4.558], [7.38, 1.022, 3.746], [11.214, 4.338, 8.646], [12.168, 10.531, 8.878], [11.809, 3.064, 2.995], [12.29, 2.684, 0.518], [5.12, 8.608, 9.273], [5.603, 7.249, 5.976], [5.582, 0.199, 9.786], [2.461, 11.103, 9.431], [1.339, 5.86, 2.827], [11.289, 5.767, 5.227], [10.926, 3.961, 12.015], [13.078, 1.056, 7.435], [1.761, 5.207, 0.468], [3.745, 6.375, 9.43], [10.49, 12.239, 1.935], [0.169, 6.852, 12.391], [8.771, 3.773, 0.109]], "S": [[2.357, 1.119, 2.692], [1.5, 4.173, 4.237], [1.265, 10.665, 3.545], [7.716, 0.507, 9.211], [4.375, 10.129, 1.336], [1.055, 10.094, 8.02], [12.105, 10.496, 11.097], [10.687, 9.034, 8.296], [10.619, 2.619, 10.123], [1.478, 3.693, 7.752], [1.207, 12.253, 0.349], [11.267, 12.323, 7.891], [11.193, 7.668, 12.386], [11.09, 10.097, 4.729], [7.989, 11.224, 6.409], [12.793, 6.778, 6.482], [11.335, 10.258, 1.349], [5.626, 9.084, 4.544], [7.699, 4.494, 9.144], [1.064, 8.527, 0.664], [1.638, 0.17, 6.213], [2.876, 7.332, 3.408], [2.617, 9.843, 11.2], [5.835, 2.031, 2.297], [6.733, 7.764, 7.836], [7.58, 2.166, 12.331]], "Te": [[11.64, 0.405, 3.867], [6.205, 4.996, 4.747], [4.471, 3.667, 10.014], [3.111, 7.225, 6.813], [7.758, 6.153, 12.897], [5.123, 12.968, 5.239], [11.858, 6.282, 2.712], [10.846, 0.548, 12.773], [4.809, 11.209, 8.302], [4.882, 13.086, 12.222], [10.923, 3.338, 6.206], [3.992, 6.238, 12.851], [7.871, 11.75, 2.264], [9.063, 6.966, 5.661], [1.641, 2.777, 12.831], [6.666, 9.184, 11.274], [9.137, 3.189, 2.618], [0.948, 6.928, 9.799], [1.457, 0.426, 9.931]]}}, "run_times": ["a learned potential's quench at 0.5 K/ps in LAMMPS, 4 melts to a run, 4 runs (399 to 401 atoms): 4,737 to 4,771 s each on 4 vCPUs (Intel Xeon).", "a learned potential's quench of 6 small cells in LAMMPS (79 atoms): 258 s on 4 vCPUs (AMD EPYC).", "r²SCAN-D3 relaxation, 6 runs (79 to 80 atoms): 61 to 199 s each on 16 vCPUs (AMD EPYC, Intel Xeon).", "r²SCAN-D3 single point, 6 runs (79 to 80 atoms): 7 to 29 s each on 16 vCPUs (AMD EPYC, Intel Xeon).", "HSE06 single point, 6 runs (79 to 80 atoms): 31 to 42 s each on 16 vCPUs (AMD EPYC, Intel Xeon)."]}